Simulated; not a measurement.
{"title": "Ordered monolayers of R–SiMe₂(NMe₂) (R = 1H,1H,2H,2H-perfluorohexyl) on β-Si₃N₄(0001) with 6.0 OH and 6.0 NH per nm²", "method": "Plane-wave PAW DFT in VASP 6.6.1, at 0 K with no vibrations. rev-vdW-DF2 relaxed the structures, and r²SCAN+rVV10, optB88-vdW and BEEF-vdW are single points on those. The three vdW-DFs use VASP's recommended PAW datasets at 500 eV, and r²SCAN+rVV10 harder ones at 600 eV. The single points have real-space projectors, a dipole correction and on a metal a finer mesh of k-points than the relaxations. Smearing is Gaussian, of 0.15 eV on a metal and otherwise 0.03, and energies are extrapolated to none. At each density, rigid molecules with extended chains were packed from random starts, the learned potential PET-MAD-S with D3 relaxed and varied the best of those, and DFT relaxed the lowest few. The free molecule is the lowest of up to four conformers, with its chain extended.", "known_errors": "This kind of calculation missed our marks against measured monolayers, each of which was compared at its measured density, or else at the one with the lowest energy per molecule. For 33 layers the change of work function was off by 0.5 to 0.6 eV (69 to 87%, by the functional), mostly too negative, which is about as poor as guessing one value. Only 8 of those were measured from a clean face, and there rev-vdW-DF2 was off by 0.4 eV (56%). The tilts of 22 were off by 23° (109%), mostly too large. The thicknesses of 13 were off by 18%, and the densities of 18 by 19%, both mostly too small. The energies are unchecked. A second, harder search of 55 random layers found a packing over 0.1 eV lower for 3 of them, by up to 0.3 eV (16%). It moved their changes of work function, which depend strongly on the packing, by about 0.14 eV (12%) on average, and by up to 1.6 eV. Finer k-points moved 16 layers' energies by at most 0.02 eV (0.3% on average). The layer is a perfect crystal with at most three molecules in its cell, on a flat face. So small a cell can space the heads unevenly, which overstates a layer's crowding. A real layer has disordered chains, domains and pinholes, and may rebuild the face, as thiolates do on Cu, Ag and Au by binding adatoms. The search started from the stated form of the head, with acidic protons free to move, so another form may be lower. No barrier to forming the layer, or to its falling apart, was calculated. The energies leave out the entropy that a gas loses on binding, and any solvent, so they don't by themselves say which density forms. ", "face": {"name": "β-Si₃N₄(0001) with 6.0 OH and 6.0 NH per nm²", "made": "The slab was cut from the bulk crystal, with five atomic planes. Its lowest layers are held at the bulk's places, and their cut bonds are capped with H. Its top was annealed with the learned potential PET-MAD-S 1.6, and r²SCAN+rVV10 then chose among several forms. It keeps the lattice constants of r²SCAN+rVV10, and was relaxed again in each layer's own cell.", "caveat": "The crystal's own narrow channels run straight through the slab, to its held back. Its lowest empty level lies at its back.", "known_error": "The values are for the face as it was prepared, unless a doubt says otherwise."}, "molecule": {"formula": "C₁₀H₁₆F₉NSi", "smiles": "CN(C)[Si](C)(C)CCC(F)(F)C(F)(F)C(F)(F)C(F)(F)F", "R": "1H,1H,2H,2H-perfluorohexyl"}, "equation": "O–H* + R–SiMe₂(NMe₂) → O–SiMe₂R* + HNMe₂", "notation": "* marks what is on the face, and a negative energy is downhill from the clean face and the gas. A tilt is from the face's normal, and the thickness runs from the clean face's highest atom to each molecule's highest, both other than H, and is averaged over the cell's molecules. The change of work function is that of the vacuum level over the face, against that under the slab. It leaves out band bending.", "layers": [{"molecules_per_nm²": 2.0, "area_per_molecule_Å²": 50.0, "molecules_in_the_cell": 1, "k_points": "3×3", "energy_per_area_in_rev-vdW-DF2_eV_per_nm²": -2.3, "tilt_of_each_tail_degrees": [36], "thickness_Å": 8.6, "gauche_bonds_within_the_cell's_tails": 0, "each_molecule's_bonds_to_the_face_Å": ["Si–O 1.68"], "packings_relaxed_with_the_potential": 76, "DFT's_other_packings_above_it_eV_per_molecule": [0.02, 0.02]}], "structure_of_one_layer": {"molecules_per_nm²": 2.0, "cell_Å": [[6.579, 3.798, 0.0], [-6.579, 3.798, 0.0], [0.0, 0.0, 42.0]], "atoms_Å": ["Si 1.52 2.21 2.20 held", "H 1.97 1.46 1.00 held", "Si 3.91 4.01 2.20 held", "H 4.33 4.77 1.00 held", "Si 1.15 5.18 2.20 held", "H 0.28 5.16 1.00 held", "N 2.19 3.80 2.20 held", "N -0.20 2.39 2.20 held", "H -0.66 2.73 1.36 held", "N -1.97 6.22 2.20 held", "H -2.03 5.66 1.36 held", "N -4.41 2.78 2.20 held", "H -3.89 3.00 1.36 held", "Si -1.52 5.39 3.65 held", "Si -3.91 3.59 3.65 held", "Si -1.15 2.42 3.65 held", "N -2.19 3.80 3.65 held", "N 0.20 5.20 3.65 held", "N 1.97 1.37 3.65 held", "N 4.41 4.82 3.65 held", "Si 1.51 2.20 5.11", "Si 3.91 4.00 5.12", "Si 1.15 5.19 5.11", "N 2.19 3.80 5.14", "N -0.22 2.39 5.11", "N -1.96 6.21 5.12", "N -4.39 2.79 5.11", "Si -1.50 5.39 6.59", "Si -3.91 3.59 6.58", "Si -1.15 2.40 6.59", "N -2.19 3.79 6.68", "N 0.22 5.24 6.58", "N 1.97 1.38 6.57", "N 4.41 4.79 6.59", "Si 1.54 2.21 8.04", "Si 3.91 4.03 8.07", "Si 1.15 5.14 8.06", "N 2.21 3.79 8.19", "N -0.14 2.41 7.97", "H -0.59 2.79 8.80", "N -2.00 6.23 8.04", "H -2.52 5.60 8.66", "N -4.39 2.73 8.01", "H -3.58 2.62 8.63", "O 2.07 1.35 9.36", "H -4.69 4.18 9.21", "O 4.37 4.92 9.35", "O 0.17 5.16 9.38", "H -0.60 5.76 9.23", "Si -2.19 1.23 11.03", "C -2.08 3.06 11.41", "C -0.73 0.27 11.68", "C -3.81 0.51 11.65", "C -3.95 0.52 13.18", "C -5.33 0.07 13.62", "F -6.29 0.96 13.17", "F -5.63 -1.16 13.07", "C -5.50 -0.05 15.16", "F -4.74 -1.11 15.59", "F -5.01 1.09 15.74", "C -6.97 -0.25 15.67", "F -7.63 0.95 15.60", "F -7.62 -1.15 14.88", "C -7.09 -0.76 17.14", "F -8.38 -0.69 17.53", "F -6.69 -2.05 17.24", "F -6.34 0.00 17.97", "H -2.95 3.60 10.99", "H -1.16 3.51 11.00", "H -2.07 3.24 12.49", "H -0.81 -0.81 11.46", "H 0.21 0.64 11.25", "H -0.64 0.37 12.78", "H -4.64 1.08 11.20", "H -3.92 -0.53 11.28", "H -3.79 1.53 13.60", "H -3.21 -0.14 13.66"]}, "run_times": ["rev-vdW-DF2 relaxation of a molecule in VASP, with the learned potential PET-MAD-S choosing the steps, 3 runs (37 atoms): 818 to 2,531 s each on 32 vCPUs (AMD EPYC).", "single points of a molecule in VASP, in rev-vdW-DF2, optB88-vdW, BEEF-vdW (37 atoms): 1,654 s on 32 vCPUs (AMD EPYC).", "single points of a molecule in VASP, in r²SCAN+rVV10 (37 atoms): 374 s on 32 vCPUs (AMD EPYC).", "rev-vdW-DF2 relaxation of a molecule in VASP, with the learned potential PET-MAD-S choosing the steps (10 atoms): 458 s on 8 vCPUs (AMD EPYC).", "single points of a molecule in VASP, in rev-vdW-DF2, optB88-vdW, BEEF-vdW (10 atoms): 708 s on 8 vCPUs (AMD EPYC).", "single points of a molecule in VASP, in r²SCAN+rVV10 (10 atoms): 599 s on 8 vCPUs (AMD EPYC).", "search over packings with the learned potential PET-MAD-S and D3 (77 atoms): 731 s on 16 vCPUs (AMD EPYC).", "rev-vdW-DF2 relaxation in VASP, with the learned potential PET-MAD-S choosing the steps, 3 runs (77 atoms): 462 to 583 s each on 32 vCPUs (AMD EPYC, Intel Xeon).", "rev-vdW-DF2 relaxation in VASP, with the learned potential PET-MAD-S choosing the steps, 2 runs (50 atoms): 471 to 687 s each on 16 vCPUs (Intel Xeon).", "single points in VASP, in rev-vdW-DF2, optB88-vdW, BEEF-vdW (77 atoms): 667 s on 32 vCPUs (AMD EPYC).", "single points in VASP, in r²SCAN+rVV10, 2 runs (50 to 77 atoms): 387 to 651 s each on 32 vCPUs (AMD EPYC).", "single points in VASP, in rev-vdW-DF2, with spin (77 atoms): 289 s on 32 vCPUs (AMD EPYC).", "single points in VASP, in rev-vdW-DF2, optB88-vdW, BEEF-vdW (50 atoms): 831 s on 16 vCPUs (AMD EPYC)."]}